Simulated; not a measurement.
{"film": "amorphous In–Ga–Zn oxide (In:Ga:Zn = 3:1:1)", "defect": "an oxygen vacancy", "series": "Oxygen vacancies in amorphous In–Ga–Zn oxide (In:Ga:Zn = 3:1:1), from site to site", "method": "Plane-wave PAW DFT in our DFT code, at the one k-point (¼, ¼, ¼) and at the film's own fixed lattice. r²SCAN found the structures, with the middle of a smooth cutoff at 330 eV in the searches and then at 540 eV. HSE06, DD-PBE0 and HISS are single points at those structures, at 510 eV. DD-PBE0 has 1/ε∞ = 0.26 of exact exchange, by the film's calculated ε∞, and HISS is a double range-separated hybrid. An even number of electrons was relaxed without spin, and then tested for a lower magnetic state in r²SCAN, but in the hybrids only at saddles with a narrow gap. \"HSE06, relaxed\" is no single point, but has each structure converged again in HSE06. At each charge DFT relaxed starting structures about the site, and for a full shell that stayed there a learned potential proposed more. The lowest form at the site was taken, which needn't be the lowest in the cell. Where hops were searched, it then settled, step by step, into any lower minimum that it reaches with its electrons kept, either over less than 0.2 eV or, if that minimum is no hop away, by a way no higher than its lowest hop. Values are for the settled form unless they say otherwise. A vacancy lies at that O site of the perfect film which is left over when all O are matched to those by the least movement, so it can move while trapped electrons stay on some of the same metals. An ionised one often settles at another site, and its main level then includes that move. Annealing, which wasn't done, would let an ionised one find lower sites and the glass close up further about it, and so raise its levels. A hop moves an O or H by over 1.5 Å to another site, or changes what an H is bonded to. It keeps any trapped electrons at every minimum and saddle on its way, and in r²SCAN has a barrier back of at least 0.15 eV. Its barrier is r²SCAN's highest saddle over the start, with no zero-point energy or correction for images. Where it has several, those within 0.1 eV of that one were tested too, and some lower ones, as where its prefactor is large. Its rate adds the waiting time over any of them that lengthens the wait by a quarter or more in some method. An untested one may still be the slowest. A rate is along that one way, and counts no time in any minimum but the start. A hop's end may fall further. A single hop may be undone, so these aren't the activation energies of diffusion. Climbing-image nudged elastic bands (NEBs) ran towards the likeliest neighbouring minima. A saddle was sought at each hump, and any that converged was relaxed down both sides, until saddles, or NEBs with no hump, joined the two ends, or a few rounds had run. The lowest hops found are given, with each sort of end in turn. Rates are from harmonic transition-state theory with quantum modes and no thermal expansion, times Skodje and Truhlar's tunnelling factor for a parabolic barrier. A prefactor is one saddle's rate divided by exp(−barrier/kT), so it includes the zero-point energy, which the barrier leaves out. Every method's rate has r²SCAN's prefactor, in which any other mode within 15 cm⁻¹ of zero counts as 15. The modes are the whole cell's, at the lower cutoff. Structures and charges are r²SCAN's. In, Ga and Zn count as bonded to O within 2.65, 2.35 and 2.5 Å, and to H within 2.45, 2.2 and 2.25. A bond to O is broken or made if it passes that by 0.15 Å on both sides. Coordinates are in Å from the O, the vacant site, the H or the middle of two H.", "film's_making": "The film is modelled by 8 cubic, periodic and stoichiometric cells of 168 atoms, with no surface and no hydrogen of their own. A learned potential cooled each from a melt, at 10 K/ps from 1,900 to 700 K, at no pressure. r²SCAN relaxed the cells to zero pressure, though a cube keeps a shear stress of about 1 GPa, and aged them: it put a vacancy (neutral, and +2) or a proton at each O, or a hydride beside each metal atom, relaxed, undid that and relaxed again, and kept any form that was over 0.04 eV lower with no O–O or metal–metal bond. A wider search can still find lower ones. A sputtered or ALD film isn't made so, and its structure may differ.", "known_errors": "At 34 sites r²SCAN's search was repeated with twice the effort and another seed. Of their 50 lowest barriers, 37 stayed within 0.05 eV. The rest moved by a median of 24%, and three several-fold, mostly as the defect began in another form. At the full cutoff and with opposite finite differences, 12 hops' r²SCAN prefactors moved by 0.08 of a decade (root mean square; 20%), but the harmonic approximation itself wasn't tested. Converged again in cells eight times as large, in r²SCAN at the lower cutoff, 61 barriers moved by 0.10 eV (root mean square; 12% of their mean), and most where the defect rearranges the film widely. Nine more had saddles whose filled level lay over r²SCAN's conduction edge or within 0.3 eV of it, and at least four of those ionised. Even with their electrons kept at the defect, the nine fell by 25% on average (17% in HSE06 at those structures), and two by over 75%. At the same structures, 31 r²SCAN barriers differed in VASP by 0.05 eV (root mean square; 6%). Against the RPA at the same structures, 36 barriers of defects with H were on average 12% lower in r²SCAN, and 7 to 8% in HSE06 and DD-PBE0, while HISS's scattered by 12%. For 24 of bare vacancies, the root mean square difference was 5% in HSE06 and DD-PBE0, 10% in r²SCAN and 14% in HISS. ", "lab_check": "We found no measured barrier or rate that is known to be this defect's, so these values are unchecked. Models of films' anneals and transistors' drift that were built on like calculations have missed their tests against measurements.", "cell": {"atoms": "In42 Ga14 Zn14 O98", "side_Å": 12.91, "film's_density_g/cm³": 6.27}, "site": "cell 7, site 151 (In4), an O that was chosen at random, apart from its cell's others", "charges": [{"charge": "+2", "start": {"vacant_O_site_in_the_perfect_film,_which_isn't_the_chosen_one": {"its_metals_(and_how_many_O_each_has)": "In at 2.23 Å (5 O), In at 2.25 Å (5 O), In at 2.26 Å (6 O), In at 2.30 Å (6 O)", "Bader_charge_e": -1.29, "electron's_potential_energy_over_the_mean_at_O_eV": 0.17}}, "search": "19 relaxations at neighbouring places, 85 NEBs and 73 saddles, after pooling with another search in this cell", "hops": [{"hop": "the vacancy moves", "saddles_on_the_way": 1, "film's_change": {"furthest_move": "O by 1.96 Å", "move_over_0.5_Å": "5 O, 2 Zn and 1 In", "bonds_broken": "3 In–O, 1 Ga–O and 1 Zn–O", "bonds_made": "4 In–O and 2 Zn–O"}, "saddle": {"its_unstable_mode_moves_most": "O", "moving_O's_metals": "In at 2.01 Å (5 O), In at 2.04 Å (5 O)", "atoms_within_3.5_Å_of_the_moving_O_xyz": "O 0.00 0.00 0.00; In 0.58 1.76 0.77; In -2.00 -0.35 -0.17; O -1.08 -2.14 -0.98; In 0.40 -1.39 -2.26; Zn 2.58 -1.01 0.36; O 1.38 -1.88 1.64; O 2.68 0.91 0.41; O -2.11 1.78 -0.84; In -0.44 -1.44 2.50; O -2.41 -1.06 1.76; O 2.37 -1.47 -1.57; O 0.98 2.88 -1.05; In -0.80 2.03 -2.44; O -0.71 0.11 -3.34", "imaginary_wavenumber_cm⁻¹": 136}, "end": {"metals_about_the_emptied_site": "In3"}, "end_over_the_start_eV": {"r²SCAN": 0.27, "HSE06": 0.27, "DD-PBE0": 0.27, "HISS": 0.3}, "barrier_eV": {"r²SCAN": 0.69, "HSE06": 0.75, "DD-PBE0": 0.75, "HISS": 0.86, "HSE06, relaxed": 0.75}, "barrier's_range_across_methods": {"eV": 0.17, "percent_of_their_mean": 23}, "zero-point_change_eV": -0.04, "rates": {"100 °C": {"prefactor_THz": 59.0, "log10_of_the_rate_per_second": {"r²SCAN": 4.5, "HSE06": 3.7, "DD-PBE0": 3.6, "HISS": 2.1, "HSE06, relaxed": 3.6}, "range_in_decades": 2.3}, "250 °C": {"prefactor_THz": 55.0, "log10_of_the_rate_per_second": {"r²SCAN": 7.1, "HSE06": 6.5, "DD-PBE0": 6.5, "HISS": 5.4, "HSE06, relaxed": 6.5}, "range_in_decades": 1.7}, "400 °C": {"prefactor_THz": 53.0, "log10_of_the_rate_per_second": {"r²SCAN": 8.6, "HSE06": 8.1, "DD-PBE0": 8.1, "HISS": 7.3, "HSE06, relaxed": 8.1}, "range_in_decades": 1.3}}, "notes": ["At the end, relaxing in HSE06 led to another structure, with a move of 0.5 Å, so that has no value."]}, {"hop": "the vacancy moves", "saddles_on_the_way": 2, "at_the_highest": "a rearrangement on the way", "film's_change": {"furthest_move": "O by 3.41 Å", "move_over_0.5_Å": "13 O, 3 In and 2 Zn", "bonds_broken": "7 In–O, 2 Ga–O and 1 Zn–O", "bonds_made": "10 In–O, 3 Ga–O and 3 Zn–O"}, "saddle": {"its_unstable_mode_moves_most": "O", "moving_O's_metals": "In at 2.09 Å (6 O), In at 2.16 Å (5 O), In at 2.44 Å (6 O), In at 2.59 Å (5 O)", "atoms_within_3.5_Å_of_the_moving_O_xyz": "O 0.00 0.00 0.00; In 1.26 1.31 1.04; In -1.82 1.16 -0.11; In -1.32 -2.03 -0.30; In 1.53 -1.87 -0.93; O 0.46 -2.55 0.76; O -0.10 1.20 -2.55; O -2.41 -0.50 -1.38; O -0.75 2.28 1.57; Zn 0.15 -1.53 2.51; O 1.40 -0.08 2.68; O -0.15 -2.18 -2.15; O 1.48 3.06 -0.37; In -1.06 -0.50 -3.24", "imaginary_wavenumber_cm⁻¹": 37}, "end": {"metals_about_the_emptied_site": "In2Ga"}, "end_over_the_start_eV": {"r²SCAN": 0.16, "HSE06": 0.22, "DD-PBE0": 0.22, "HISS": 0.3, "HSE06, relaxed": 0.22}, "barrier_eV": {"r²SCAN": 0.85, "HSE06": 0.85, "DD-PBE0": 0.86, "HISS": 1.02, "HSE06, relaxed": 0.84}, "barrier's_range_across_methods": {"eV": 0.18, "percent_of_their_mean": 21}, "zero-point_change_eV": -0.05, "rates": {"100 °C": {"prefactor_THz": 38.0, "log10_of_the_rate_per_second": {"r²SCAN": 2.2, "HSE06": 2.2, "DD-PBE0": 2.0, "HISS": -0.3, "HSE06, relaxed": 2.2}, "range_in_decades": 2.5}, "250 °C": {"prefactor_THz": 32.0, "log10_of_the_rate_per_second": {"r²SCAN": 5.4, "HSE06": 5.3, "DD-PBE0": 5.2, "HISS": 3.6, "HSE06, relaxed": 5.4}, "range_in_decades": 1.8}, "400 °C": {"prefactor_THz": 29.0, "log10_of_the_rate_per_second": {"r²SCAN": 7.1, "HSE06": 7.1, "DD-PBE0": 7.0, "HISS": 5.8, "HSE06, relaxed": 7.2}, "range_in_decades": 1.4}}}, {"hop": "the vacancy moves", "saddles_on_the_way": 4, "at_the_highest": "a rearrangement on the way", "film's_change": {"furthest_move": "O by 2.04 Å", "move_over_0.5_Å": "14 O, 3 Zn, 5 In and 2 Ga", "bonds_broken": "8 In–O, 2 Ga–O and 2 Zn–O", "bonds_made": "11 In–O, 2 Ga–O and 4 Zn–O"}, "saddle": {"its_unstable_mode_moves_most": "Zn", "moving_O's_metals": "Zn at 1.87 Å (3 O), In at 2.11 Å (6 O), In at 2.11 Å (6 O), In at 2.43 Å (5 O)", "atoms_within_3.5_Å_of_the_moving_O_xyz": "O 0.00 0.00 0.00; Zn 0.93 0.99 -1.28; In 1.12 -1.75 -0.36; In -2.07 0.42 0.08; In 0.17 -0.31 2.41; O -1.75 -0.95 1.78; O 1.82 -1.31 1.63; O -1.62 1.59 -1.68; O 2.75 -0.04 -0.86; O 2.27 2.00 1.02; O -2.63 -1.61 -0.87; O 0.10 -2.46 -2.16; O -0.05 -3.27 0.60; O -2.23 2.16 1.37", "imaginary_wavenumber_cm⁻¹": 39}, "end": {"metals_about_the_emptied_site": "In2Zn"}, "end_over_the_start_eV": {"r²SCAN": 0.42, "HSE06": 0.36, "DD-PBE0": 0.34, "HISS": 0.23, "HSE06, relaxed": 0.35}, "barrier_eV": {"r²SCAN": 0.85, "HSE06": 0.85, "DD-PBE0": 0.86, "HISS": 0.99, "HSE06, relaxed": 0.82}, "barrier's_range_across_methods": {"eV": 0.17, "percent_of_their_mean": 20}, "zero-point_change_eV": -0.03, "other_saddles_that_slow_it": [{"over_r²SCAN's_highest_eV": {"r²SCAN": -0.02, "HSE06": 0.05, "DD-PBE0": 0.04, "HISS": 0.03}, "imaginary_wavenumber_cm⁻¹": 50, "zero-point_change_eV": 0.01, "prefactor_THz": {"100 °C": 0.8, "250 °C": 0.82, "400 °C": 0.83}}, {"over_r²SCAN's_highest_eV": {"r²SCAN": -0.03, "HSE06": -0.01, "DD-PBE0": -0.02, "HISS": -0.08}, "imaginary_wavenumber_cm⁻¹": 50, "zero-point_change_eV": 0.01, "prefactor_THz": {"100 °C": 2.3, "250 °C": 2.5, "400 °C": 2.5}}], "rates": {"100 °C": {"prefactor_THz": 82.0, "log10_of_the_rate_per_second": {"r²SCAN": 0.6, "HSE06": -0.4, "DD-PBE0": -0.3, "HISS": -1.9, "HSE06, relaxed": 0.1}, "range_in_decades": 2.5}, "250 °C": {"prefactor_THz": 79.0, "log10_of_the_rate_per_second": {"r²SCAN": 3.8, "HSE06": 3.1, "DD-PBE0": 3.2, "HISS": 2.1, "HSE06, relaxed": 3.5}, "range_in_decades": 1.8}, "400 °C": {"prefactor_THz": 78.0, "log10_of_the_rate_per_second": {"r²SCAN": 5.6, "HSE06": 5.1, "DD-PBE0": 5.1, "HISS": 4.2, "HSE06, relaxed": 5.4}, "range_in_decades": 1.4}}, "notes": ["Its rates count the other saddles given too, while the barrier and the prefactor beside them are those of r²SCAN's highest alone. A height over it is from single points at both saddles, as the search left them, with spin tested only at a narrow gap. Relaxed HSE06 takes HSE06's."]}]}, {"charge": "0", "start": {"vacant_O_site_in_the_perfect_film": {"its_metals_(and_how_many_O_each_has)": "In at 2.12 Å (5 O), In at 2.24 Å (5 O), In at 2.34 Å (6 O), In at 2.37 Å (6 O)", "Bader_charge_e": -1.31, "electron's_potential_energy_over_the_mean_at_O_eV": 0.04}, "trapped_electrons": {"of_the_highest_filled_level": "In with 4 O has 24% (and gains 0.74 e), In with 4 O has 7% (and gains 0.18 e)", "closest_of_those_metals": "In–In at 3.32 Å, against 3.59 in the perfect film"}}, "search": "12 relaxations at neighbouring places, 8 NEBs and 8 saddles", "ionising": "It can give electrons to the conduction band. In r²SCAN the lowest such way found has its top 0.17 eV over the start. That is only an upper bound, and has no rate, since the band lies well over its true edge at this k-point. That way is lower than any hop that was found at this charge, so in r²SCAN it would probably ionise first.", "hops": [{"hop": "the vacancy moves", "saddles_on_the_way": 1, "film's_change": {"furthest_move": "O by 3.25 Å", "move_over_0.5_Å": "1 O", "bonds_broken": "3 In–O", "bonds_made": "3 In–O"}, "saddle": {"its_unstable_mode_moves_most": "O", "moving_O's_metals": "In at 1.99 Å (5 O), In at 2.03 Å (5 O)", "atoms_within_3.5_Å_of_the_moving_O_xyz": "O 0.00 0.00 0.00; In 0.89 1.72 0.47; In -0.65 -0.45 -1.87; In 1.48 -2.27 -0.16; O -0.11 -2.37 -1.38; O -2.76 -0.73 -1.11; In -3.11 1.11 0.11; O -0.84 -0.64 3.13; O -0.48 3.30 -0.06; O 2.88 1.44 1.05; O 0.79 0.47 -3.33", "imaginary_wavenumber_cm⁻¹": 144}, "end": {"trapped_electrons": {"of_the_highest_filled_level": "In with 4 O has 18% (and gains 0.61 e), In with 5 O has 15% (and gains 0.49 e)", "closest_of_those_metals": "In–In at 2.81 Å, against 3.22 in the perfect film"}, "metals_about_the_emptied_site": "In3"}, "end_over_the_start_eV": {"r²SCAN": -0.44, "HSE06": -0.45, "DD-PBE0": -0.48, "HISS": -0.59, "HSE06, relaxed": -0.45}, "barrier_eV": {"r²SCAN": 0.98, "HSE06": 1.21, "DD-PBE0": 1.28, "HISS": 1.59, "HSE06, relaxed": 1.18}, "barrier's_range_across_methods": {"eV": 0.62, "percent_of_their_mean": 49}, "zero-point_change_eV": -0.06, "rates": {"100 °C": {"prefactor_THz": 57.0, "log10_of_the_rate_per_second": {"DD-PBE0": -3.6}}, "250 °C": {"prefactor_THz": 46.0, "log10_of_the_rate_per_second": {"DD-PBE0": 1.3}}, "400 °C": {"prefactor_THz": 42.0, "log10_of_the_rate_per_second": {"DD-PBE0": 4.0}}}, "notes": ["At the saddle, in r²SCAN, HSE06, HISS and relaxed HSE06, the highest filled level lies over the conduction edge or within 0.3 eV of it, so in a larger cell the band may take its electrons."]}], "notes": ["At the start, in r²SCAN, the highest filled level lies over the conduction edge or within 0.3 eV of it, so in a larger cell the band may take its electrons."]}], "note_on_the_runs": "A run of rough relaxations has up to four, with the time of all and the steps of the longest.", "run_times": ["rough r²SCAN relaxations of a search, in our DFT code, 10 runs (167 atoms): 84 to 565 s each on 8 vCPUs (AMD EPYC).", "rough r²SCAN bands, with their saddles and descents, in our DFT code, 93 runs (167 atoms): 156 to 2,042 s each on 8 vCPUs (AMD EPYC, AMD EPYC 9755, Intel Xeon).", "a rough r²SCAN saddle and its descents, in our DFT code (167 atoms): 342 s on 4 vCPUs (AMD EPYC).", "r²SCAN saddle search and single point, in our DFT code, 5 runs (167 atoms): 306 to 658 s each on 8 vCPUs (AMD EPYC, AMD EPYC 9755, Intel Xeon).", "single points in HSE06, DD-PBE0, HISS, with the search for lower states, in our DFT code, 6 runs (167 atoms): 38 to 44 s each on one H100.", "HSE06 saddle search and single point, in our DFT code, 3 runs (167 atoms): 30 to 38 s each on one H100.", "r²SCAN relaxation and single point, in our DFT code, 4 runs (167 atoms): 172 to 344 s each on 8 vCPUs (AMD EPYC, Intel Xeon).", "HSE06 relaxation and single point, in our DFT code, 3 runs (167 atoms): 23 to 24 s each on one H100.", "the whole cell's rough r²SCAN force constants, by finite differences, in our DFT code, 6 runs (167 atoms): 172 to 207 s each on one H100.", "single points in HSE06, DD-PBE0, HISS, with the search for lower states, in our DFT code, 2 runs (167 atoms): 37 to 120 s each on one H200.", "HSE06 saddle search and single point, in our DFT code (167 atoms): 46 s on one H200.", "HSE06 relaxation and single point, in our DFT code (167 atoms): 31 s on one H200.", "the whole cell's rough r²SCAN force constants, by finite differences, in our DFT code, 2 runs (167 atoms): 169 to 222 s each on one H200.", "single points in r²SCAN, HSE06, DD-PBE0, HISS, with the search for lower states, in our DFT code, 3 runs (167 atoms): 45 to 68 s each on one H100."]}